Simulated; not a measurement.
{"material": "P3₁21 BaZnO₂(0001) on I4₁/amd BaCu₂O₂(100)", "family": "junctions of semiconductors and insulators", "design": {"substrate": "BaCu2O2", "film": "BaZnO2", "fit": 1}, "method": "One abrupt interface between two stoichiometric slabs in vacuum, at 0 K, with the film strained to the substrate. Indices are on the axes of each space group's standard setting. Each crystal was relaxed beforehand in r²SCAN+rVV10 in VASP. The learned potential PET-MAD ranked its faces and endings, and with D3 chose the arrangement, and but for magnetic metals and some other magnets set the film's thinning and inner displacements and each slab's far face, which DFT holds as they are. r²SCAN+rVV10 in our DFT code (PAW, 480 eV, dipole correction) relaxed up to 6 Å on each side of the interface, and the same atoms of each slab alone, for up to three pairs of endings. The values are those of the pair with the highest work of separation less the cost of its two cuts, which is the potential's less what the bare slabs gain in DFT. That pair's bare film is then compared, by its shape, with a table, made once beforehand, of the substrates that this library's calculations relaxed for the same cut of its face. Here the most like of them lies clearly above the lowest in a cell that tiles this one, of those with no more paired anions. So the film is also started from that lowest slab, strained to fit, and relaxed and run in the same way as the search's. It ends 0.23 J/m² lower, so the work of separation, the film's bare levels and the dipole are that film's. The field that carries the film's band edges to the interface in the joined cell is still fitted with the search's own film. Band edges are those of the unstrained bulk crystals in HSE06, plus any spin–orbit shift, lined up by the atoms' potentials in each slab's middle, and followed to the interface along any field there. The spin–orbit shifts of BaCu₂O₂ and BaZnO₂ are from r²SCAN in VASP.", "check_against_measurements": {"summary": "The valence offsets were compared with published measurements on 103 pairs, whatever face was measured, and the conduction offsets on 40, many of them derived from measured gaps. They were 0.91 and 0.93 eV off (root mean square). Half of the valence offsets were within 0.38 eV, but 19 missed by over 1 eV, and the worst by 3.9 eV. Sorted afterwards, those with a face that is said to be made neutral by a partly filled plane, or with a warning of a field, did no better than predicting no change, and those with a gap of over 6 eV were about 1.2 eV off. The work and the dipole are unchecked. About a fifth of the library was added after this comparison: most of its magnets, ordered alloys and semimetals, every crystal of over 24 atoms, and those with Pr, Nd or a noble gas.", "properties": {"valence offset": {"bar": "missed, with a mean error in a change of 0.92 eV, against a bar of 0.35 and 1.76 for predicting no change", "least_change_taken_as_resolved": "0.95 eV"}, "conduction offset": {"bar": "missed, with a mean error in a change of 0.70 eV, against a bar of 0.35 and 1.42 for predicting no change", "least_change_taken_as_resolved": "0.95 eV"}}}, "known_limit": "Our DFT code often warns that a k-mesh, which is shifted off Γ, lacks the crystal's symmetry. For 107 bulk crystals with that warning, the HSE06 gaps were within 0.1 eV of VASP's. Its effect on the slabs is untested.", "warnings": ["Nothing tests how far the two crystals would react in time, or whether this interface could be grown. Other faces, endings or oxygen contents can give very different values."], "caution": "Some of these results are doubtful; see the notes after them.", "substrate": {"formula": "BaCu2O2", "space_group": "I4_1/amd", "lattice_lengths_A": [5.693, 5.693, 10.027], "face": "(100)", "cells_in_the_ending": 1, "outer_planes_before_relaxing": "Cu, Ba₂Cu₂O₄ at 1.4 Å, Cu₂ at 2.8 Å (the cut goes through a plane of Cu₂, and leaves it partly filled, with Cu)", "on_the_relaxed_bare_face": "each element's outermost atom lies at a depth of 0.0 Å for Cu, 0.3 Å for O and 0.3 Å for Ba", "hse06_gap_eV": 2.58, "r2scan_rvv10_gap_without_spin_orbit_coupling_eV": 1.58, "spin_orbit_coupling_included": true, "bare_ionisation_energy_eV": 4.38, "bare_electron_affinity_eV": 1.8}, "film": {"formula": "BaZnO2", "space_group": "P3_121", "lattice_lengths_A": [5.863, 5.863, 6.701], "face": "(0001)", "cells_in_the_ending": 2, "outer_planes_before_relaxing": "O, Zn₂ at 0.8 Å, Ba₂O₂ at 1.8 Å, O₂ at 2.2 Å", "on_the_relaxed_bare_face": "each element's outermost atom lies at a depth of 0.0 Å for O, 0.6 Å for Zn and 1.6 Å for Ba", "note": "The lattice lengths are the unstrained crystal's, and the bare levels the strained film's.", "hse06_gap_eV": 3.98, "r2scan_rvv10_gap_without_spin_orbit_coupling_eV": 2.82, "spin_orbit_coupling_included": true, "bare_ionisation_energy_eV": 5.87, "bare_electron_affinity_eV": 1.89}, "fit": "2 cells of BaZnO₂(0001) on 1 of BaCu₂O₂(100), with [11-20] along [010], in 57.1 Å² and 142 atoms; the film is strained by −1.3% and −2.9% in the plane and +2.4% along its normal", "values": {"valence_offset_eV": -1.12, "conduction_offset_eV": 0.27, "work_of_separation_J_per_m2": 1.1, "shortest_distance_across_A": 1.84, "interface_dipole_eV": 0.37, "alignment": "straddling (type I), with the lower conduction edge in BaCu₂O₂ and the higher valence edge in BaCu₂O₂"}, "standard_errors": {}, "definitions": {"valence_offset_eV": "The film's valence edge less the substrate's.", "conduction_offset_eV": "The film's conduction edge less the substrate's.", "work_of_separation_J_per_m2": "The energy to part the interface into two relaxed slabs, with the film still strained.", "shortest_distance_across_A": "The shortest distance between an atom of the substrate and one of the film.", "interface_dipole_eV": "How far joining raises the film's levels against the substrate's, from where a common vacuum level puts them."}, "search": ["the learned potential PET-MAD, with D3's dispersion, relaxed 48 placings of 3 pairs of endings, and has a work of separation of 1.35 J/m² for this one, against its own bare slabs", "BaCu₂O₂ ends, before relaxing and in one cell of its face, in Cu, Ba₂Cu₂O₄ at 1.4 Å, Cu₂ at 2.8 Å (the cut goes through a plane of Cu₂, and leaves it partly filled, with Cu)", "BaZnO₂(0001) is made neutral by a partly filled outer plane, and ends, before relaxing and in 2 cells of its face, in O, Zn₂ at 0.8 Å, Ba₂O₂ at 1.8 Å, O₂ at 2.2 Å", "BaZnO₂ is chiral, and the search may have laid it in either hand"], "other_endings": ["with BaZnO₂ ending in BaO₂, Zn₂ at 1.1 Å, Ba₂O₂ at 2.1 Å, O₂ at 2.5 Å, the search's own cells rank 0.18 J/m² behind in the same DFT, and that pair was taken no further", "with BaZnO₂ ending in Ba₂O, O₂ at 0.6 Å, Zn₂ at 1.4 Å, Ba₂O₂ at 2.4 Å, the search's own cells rank 0.34 J/m² behind in the same DFT, and that pair was taken no further"], "bonding": "shortest distance across 1.84 Å (O–Cu, the film's atom first); contacts within 1.17 times their covalent radii and 0.7 Å of both atoms' shortest: O–Cu 1.8 per nm² at 1.84 Å, Zn–O 1.8 per nm² at 1.88 Å, Zn–Cu 3.5 per nm² at 2.46–2.50 Å, O–Ba 3.5 per nm² at 2.66–2.72 Å, Ba–Cu 1.8 per nm² at 3.31 Å", "structure": {"cell_A": [[5.693, 0.0, 0.0], [0.0, 10.027, 0.0], [0.0, 0.0, 53.76]], "symbols": "Cu Ba Ba Cu Cu O O O O Cu Cu Ba Ba Cu Cu O O O O Cu Cu Ba Ba Cu Cu O O O O Cu Cu Ba Ba Cu Cu O O O O Cu Cu Ba Ba Cu Cu O O O O Cu Cu Ba Ba Cu Cu O O O O Cu Cu Ba Ba Cu Cu O O O O Cu O Ba Ba O O Zn Zn O O Ba Ba O O Zn Zn O O Ba Ba O O Zn Zn O O Ba Ba O O Zn Zn O O Ba Ba O O Zn Zn O O Ba Ba O O Zn Zn O O Ba Ba O O Zn Zn O O Ba Ba O O Zn Zn O O Ba Ba O O Zn Zn O", "substrate_atoms": 70, "positions_from_the_learned_potential_A": [[0.0, 0.52, 7.35], [2.85, 2.36, 7.72], [0.0, 5.03, 7.73], [1.42, 8.66, 7.75], [4.26, 8.65, 7.75], [5.69, 2.37, 7.73], [2.84, 4.83, 7.89], [2.84, 9.77, 7.93], [5.69, 7.54, 7.89], [2.85, 6.01, 9.25], [5.69, 1.6, 9.47], [5.69, 7.49, 10.62], [2.85, 9.96, 10.63], [4.27, 3.7, 10.57], [1.41, 3.7, 10.57], [2.85, 7.3, 10.58], [5.69, 0.15, 10.65], [5.69, 4.87, 10.58], [2.84, 2.54, 10.57], [5.69, 1.25, 12.07], [2.85, 6.27, 12.07], [2.85, 2.51, 13.5], [5.69, 5.01, 13.5], [1.42, 8.77, 13.5], [4.27, 8.77, 13.5], [5.69, 2.4, 13.5], [2.85, 5.12, 13.5], [2.85, 9.92, 13.5], [0.0, 7.62, 13.5], [2.85, 6.27, 14.92], [0.0, 1.25, 14.92], [0.0, 7.52, 16.34], [2.85, 0.0, 16.34], [4.27, 3.76, 16.34], [1.42, 3.76, 16.34], [2.85, 7.42, 16.34], [0.0, 0.1, 16.34], [5.69, 4.91, 16.34], [2.85, 2.61, 16.34], [0.0, 1.25, 17.77], [2.85, 6.27, 17.77], [2.85, 2.51, 19.19], [0.0, 5.01, 19.19], [1.42, 8.77, 19.19], [4.27, 8.77, 19.19], [5.69, 2.4, 19.19], [2.85, 5.12, 19.19], [2.85, 9.92, 19.19], [0.0, 7.62, 19.19], [2.84, 6.06, 20.77], [0.01, 1.25, 20.61], [0.0, 7.46, 22.02], [2.86, 9.95, 21.94], [4.29, 3.7, 22.09], [1.44, 3.7, 22.12], [2.81, 7.12, 22.27], [0.01, 0.12, 22.03], [0.02, 4.86, 22.08], [2.87, 2.55, 22.06], [0.09, 1.4, 23.34], [2.8, 6.02, 23.74], [3.07, 2.25, 24.99], [5.58, 5.23, 25.02], [1.24, 8.89, 24.75], [4.15, 8.76, 24.81], [0.14, 2.55, 24.79], [2.92, 4.98, 25.29], [2.75, 9.84, 24.5], [5.59, 7.7, 24.71], [0.46, 1.17, 25.97], [3.69, 4.14, 46.37], [4.92, 6.41, 46.2], [2.76, 1.75, 46.41], [0.89, 2.56, 45.27], [3.89, 8.67, 45.87], [2.4, 8.36, 44.86], [4.96, 3.45, 45.11], [1.14, 7.06, 44.52], [3.84, 2.16, 44.13], [2.21, 4.5, 44.04], [5.22, 9.96, 43.94], [4.85, 5.05, 43.83], [2.06, 9.77, 43.56], [5.66, 6.52, 42.92], [2.67, 1.39, 42.78], [4.95, 8.01, 41.98], [1.96, 2.88, 41.84], [2.34, 8.14, 41.58], [5.09, 3.25, 41.75], [1.21, 5.8, 41.5], [4.11, 0.84, 41.41], [2.12, 4.42, 40.55], [4.97, 9.43, 40.55], [0.97, 9.36, 39.7], [3.82, 4.35, 39.7], [5.28, 6.49, 39.41], [2.43, 1.48, 39.41], [0.97, 3.61, 39.12], [3.82, 8.63, 39.12], [2.12, 8.57, 38.27], [4.97, 3.55, 38.27], [1.22, 7.15, 37.38], [4.07, 2.14, 37.38], [2.28, 4.76, 37.1], [5.13, 9.77, 37.1], [4.85, 5.01, 36.87], [2.0, 10.02, 36.87], [5.61, 6.49, 35.98], [2.76, 1.48, 35.98], [4.85, 7.97, 35.08], [2.0, 2.96, 35.08], [2.28, 8.23, 34.85], [5.13, 3.21, 34.85], [1.22, 5.83, 34.58], [4.07, 0.81, 34.58], [2.12, 4.42, 33.68], [4.97, 9.43, 33.68], [0.97, 9.36, 32.84], [3.82, 4.35, 32.84], [5.28, 6.49, 32.55], [2.43, 1.48, 32.55], [0.97, 3.61, 32.26], [3.82, 8.63, 32.26], [2.13, 8.58, 31.35], [4.96, 3.54, 31.47], [1.18, 7.23, 30.34], [4.25, 2.1, 30.54], [2.26, 4.84, 30.37], [5.11, 9.79, 30.31], [4.83, 5.05, 30.09], [2.15, 0.06, 30.07], [5.41, 6.5, 29.02], [2.35, 1.32, 28.64], [4.54, 8.05, 28.31], [2.3, 3.29, 28.24], [2.0, 8.21, 27.9], [5.11, 3.02, 28.33], [0.75, 5.76, 27.51], [3.66, 1.02, 27.27], [2.22, 4.7, 27.01], [4.76, 9.53, 27.14], [0.74, 0.47, 27.65]], "relaxed_positions_A": [[0.0, 0.52, 7.35], [2.85, 2.36, 7.72], [0.0, 5.03, 7.73], [1.42, 8.66, 7.75], [4.26, 8.65, 7.75], [5.69, 2.37, 7.73], [2.84, 4.83, 7.89], [2.84, 9.77, 7.93], [5.69, 7.54, 7.89], [2.85, 6.01, 9.25], [5.69, 1.6, 9.47], [5.69, 7.49, 10.62], [2.85, 9.96, 10.63], [4.27, 3.7, 10.57], [1.41, 3.7, 10.57], [2.85, 7.3, 10.58], [5.69, 0.15, 10.65], [5.69, 4.87, 10.58], [2.84, 2.54, 10.57], [5.69, 1.25, 12.07], [2.85, 6.27, 12.07], [2.85, 2.51, 13.5], [5.69, 5.01, 13.5], [1.42, 8.77, 13.5], [4.27, 8.77, 13.5], [5.69, 2.4, 13.5], [2.85, 5.12, 13.5], [2.85, 9.92, 13.5], [0.0, 7.62, 13.5], [2.85, 6.27, 14.92], [0.0, 1.25, 14.92], [0.0, 7.52, 16.34], [2.85, 0.0, 16.34], [4.27, 3.76, 16.34], [1.42, 3.76, 16.34], [2.85, 7.42, 16.34], [0.0, 0.1, 16.34], [5.69, 4.91, 16.34], [2.85, 2.61, 16.34], [0.0, 1.25, 17.77], [2.85, 6.27, 17.77], [2.85, 2.51, 19.19], [0.0, 5.01, 19.19], [1.42, 8.77, 19.19], [4.27, 8.77, 19.19], [5.69, 2.4, 19.19], [2.85, 5.12, 19.19], [2.85, 9.92, 19.19], [0.0, 7.62, 19.19], [2.84, 6.08, 20.76], [0.0, 1.24, 20.6], [-0.0, 7.46, 22.0], [2.85, 9.95, 21.94], [4.29, 3.7, 22.08], [1.45, 3.7, 22.1], [2.82, 7.13, 22.26], [-0.0, 0.11, 22.02], [0.02, 4.85, 22.08], [2.88, 2.55, 22.04], [0.09, 1.39, 23.33], [2.81, 6.05, 23.75], [3.07, 2.24, 24.98], [5.61, 5.2, 24.99], [1.22, 8.86, 24.75], [4.13, 8.73, 24.81], [0.14, 2.54, 24.76], [2.92, 4.94, 25.26], [2.73, 9.81, 24.53], [5.56, 7.67, 24.7], [0.46, 1.22, 25.98], [3.69, 4.17, 46.36], [4.92, 6.43, 46.19], [2.76, 1.77, 46.4], [0.89, 2.58, 45.26], [3.89, 8.7, 45.86], [2.4, 8.39, 44.85], [4.96, 3.48, 45.1], [1.14, 7.08, 44.51], [3.84, 2.18, 44.12], [2.21, 4.53, 44.03], [5.22, 9.98, 43.92], [4.85, 5.08, 43.81], [2.06, 9.8, 43.54], [5.66, 6.55, 42.91], [2.67, 1.41, 42.76], [4.95, 8.03, 41.97], [1.96, 2.91, 41.83], [2.34, 8.16, 41.56], [5.09, 3.28, 41.73], [1.21, 5.82, 41.49], [4.11, 0.87, 41.4], [2.12, 4.44, 40.53], [4.97, 9.46, 40.53], [0.97, 9.39, 39.68], [3.82, 4.38, 39.68], [5.28, 6.52, 39.4], [2.43, 1.5, 39.4], [0.97, 3.64, 39.1], [3.82, 8.65, 39.1], [2.12, 8.59, 38.26], [4.97, 3.58, 38.26], [1.22, 7.18, 37.36], [4.07, 2.17, 37.36], [2.28, 4.78, 37.09], [5.13, 9.8, 37.09], [4.85, 5.03, 36.86], [2.0, 10.05, 36.86], [5.61, 6.52, 35.96], [2.76, 1.5, 35.96], [4.85, 8.0, 35.07], [2.0, 2.99, 35.07], [2.28, 8.25, 34.84], [5.13, 3.24, 34.84], [1.22, 5.85, 34.57], [4.07, 0.84, 34.57], [2.12, 4.44, 33.67], [4.97, 9.46, 33.67], [0.97, 9.39, 32.82], [3.82, 4.38, 32.82], [5.28, 6.52, 32.54], [2.43, 1.5, 32.54], [0.97, 3.64, 32.24], [3.82, 8.65, 32.24], [2.12, 8.59, 31.35], [4.96, 3.56, 31.45], [1.17, 7.24, 30.35], [4.21, 2.14, 30.51], [2.26, 4.85, 30.35], [5.1, 9.81, 30.29], [4.82, 5.06, 30.07], [2.13, 0.08, 30.06], [5.41, 6.51, 29.01], [2.35, 1.34, 28.63], [4.55, 8.07, 28.29], [2.29, 3.3, 28.23], [2.01, 8.24, 27.9], [5.09, 3.04, 28.3], [0.79, 5.79, 27.5], [3.66, 1.02, 27.27], [2.23, 4.71, 27.0], [4.77, 9.53, 27.09], [0.73, 0.49, 27.65]], "largest_force_eV_per_A": 0.057}, "notes_on_the_results": {"warnings": ["BaCu₂O₂'s bare levels, and so the dipole, are those of its partly filled plane, and may be far from a real surface's. So may the line-up, where the crystals hardly bond.", "BaZnO₂'s bare levels, and so the dipole, are those of its partly filled plane, and may be far from a real surface's. So may the line-up, where the crystals hardly bond.", "The joined cell has rearranged, moving an atom of O in BaZnO₂ by 2.0 Å, and another search could end elsewhere.", "Alone, the slab of BaCu₂O₂ has rearranged, moving an atom of Cu by 1.3 Å. Its bare levels are that slab's, and the work is measured against it.", "Alone, the slab of BaZnO₂ has rearranged, moving an atom of O by 3.3 Å. Its bare levels are that slab's, and the work is measured against it.", "The joined cell is the search's own, and wasn't started again from the lower bare film, so it may not be the lowest. A lower one would have a higher work, and could have another line-up and dipole.", "The comparison with measurements had each search's own bare slabs and joined cell, so it doesn't test a work that is found this way."]}, "run_times": ["structure search with the learned potential PET-MAD and D3 (142 atoms): 426 s on 16 vCPUs (AMD EPYC).", "r²SCAN+rVV10 potentials and edges of a bulk crystal in our DFT code, 2 runs (10 to 12 atoms): 6 to 10 s each on 16 vCPUs (AMD EPYC, Intel Xeon).", "HSE06 band edges of a bulk crystal in our DFT code, 2 runs (10 to 12 atoms): 7 to 13 s each on 16 vCPUs (AMD EPYC).", "r²SCAN+rVV10 relaxation of a slab in our DFT code, 7 runs (70 to 142 atoms): 81 to 823 s each on 16 vCPUs (AMD EPYC).", "r²SCAN+rVV10 single point of a slab in our DFT code, 7 runs (70 to 142 atoms): 28 to 279 s each on 16 vCPUs (AMD EPYC, Intel Xeon).", "r²SCAN+rVV10 relaxation of the film that starts from the table's slab in our DFT code (72 atoms): 123 s on 16 vCPUs (Intel Xeon).", "r²SCAN+rVV10 single point of the film that starts from the table's slab in our DFT code (72 atoms): 35 s on 16 vCPUs (Intel Xeon).", "HSE06 band edges of BaCu₂O₂, at listed points and over the zone, in our DFT code (10 atoms): 18 s on 16 vCPUs (AMD EPYC).", "HSE06 band edges of BaZnO₂, at listed points and over the zone, in our DFT code (12 atoms): 17 s on 16 vCPUs (AMD EPYC)."]}